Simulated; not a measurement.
{"formula": "Ti2Mn3Ga", "space_group": "P6_3/mmc", "property": "altermagnetism and spin splitting", "method": {"name": "r²SCAN", "program": "dft", "known_error": "Its classing of a given order agreed with a second analysis for all 137 antiferromagnets in our tests, so it is as sure as the calculated order and structure."}, "notes": ["The remaining notes are on the crystal's structure and ground state.", "A non-collinear magnetic order, of which none was calculated, may be lower.", "r²SCAN can give a metal moments that are too large, or that the real one lacks, and can choose the wrong order."], "caution": "The crystal's structure or ground state is in some doubt; see the notes after the results.", "structure": {"cell": {"a": 5.008, "c": 8.066}, "sites": [["Ti", "4f", "1/3", "2/3", 0.0685], ["Mn", "6h", 0.8273, 0.6546, 0.25], ["Ga", "2a", 0, 0, 0]], "relaxed_in": "r²SCAN", "starting_structure": "a guess, made by putting other elements into a known structure and scaling its cell"}, "values": {"is_altermagnet": false, "largest_spin_moment_within_a_sphere_μB": 2.94}, "ground_state": {"method": "r²SCAN", "program": "dft", "energy_above_hull_meV_per_atom": 31, "magnetic_order": "antiferromagnetic", "kind_of_order_is_decided_in_this_method": false}, "notes_on_the_results": {"notes": ["In the calculated order, spins are opposed in 2/3 of the Mn–Mn pairs at 2.41 Å and in 2/3 at 2.59 Å. The real crystal's pattern can be another.", "It isn't an altermagnet, since an inversion takes one spin's atoms to the other's, which makes the two spins' bands the same at every k-point. None of the orders that were searched is one.", "The remaining notes are on the crystal's structure and ground state.", "The magnetic order is undecided, since the lowest states are too close to rank with confidence.", "In its magnetic order, a distortion strains the crystal by up to 2.7% and shifts atoms by up to 0.04 Å, which is averaged out in the structure that is given."]}}